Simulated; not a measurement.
{"formula": "TiMn2B2", "space_group": "I4/mmm", "property": "magnetic ground state among collinear orders", "method": {"name": "r²SCAN", "program": "dft", "known_error": "On metals of V to Ni other than oxides and halides in our tests, it told rightly whether a magnet has a net moment or is an antiferromagnet in 82 of 96, made strong magnets' net moments 14% too large on average, and gave moments to 13 of 22 that have no magnetic order. Its competing phases and elements may have used any of our builds. Put on one zero, their energies agreed within 0.13 meV per atom in nine of ten, but about one magnetic run in fifty ended in another state."}, "notes": ["The moments are spins alone, and a site's is that within a sphere whose radius is about 0.4 of its atom's shortest bond.", "Plain r²SCAN's moments in the antiferromagnetic metals that we tested were about right where the measured ones are large, but 1 to 2 μB too high where those are about 2 μB or less. Plain r²SCAN also gives moments, small or large, to many metals that have no magnetic order."], "caution": "Some of these results are doubtful; see the notes after them.", "structure": {"cell": {"a": 3.354, "c": 8.957}, "sites": [["Ti", "2a", 0, 0, 0], ["Mn", "4d", 0, 0.5, 0.25], ["B", "4e", 0, 0, 0.4035]], "relaxed_in": "r²SCAN", "starting_structure": "a guess, made by putting other elements into a known structure and scaling its cell"}, "values": {"magnetic_order": "antiferromagnetic", "kind_of_order_is_decided_in_this_method": true, "net_moment_μB_per_formula_unit": 0.0, "site_moments_μB": {"Mn": [2.05, -2.05]}, "list_of_orders": [{"order": "the ground state's order (spins opposed in all of the Mn–Mn pairs at 2.36 Å and all at 4.49 Å)", "energy_meV_per_magnetic_atom": -11.9}, {"order": "parallel spins", "energy_meV_per_magnetic_atom": 0}, {"order": "spins opposed in none of the Mn–Mn pairs at 2.36 Å and all at 4.49 Å", "energy_meV_per_magnetic_atom": 12.3}, {"order": "spins opposed in all of the Mn–Mn pairs at 2.36 Å and none at 4.49 Å", "energy_meV_per_magnetic_atom": 48}]}, "ground_state": {"method": "r²SCAN", "program": "dft", "energy_above_hull_meV_per_atom": 213}, "notes_on_the_results": {"notes": ["By their coarse meshes of k-points, the list's energies can be several meV off.", "Spins are opposed in all of the Mn–Mn pairs at 2.37 Å and in none at 3.35 Å. The spins form alternating (101) layers, 1.6 Å apart.", "This is the lowest state found from 15 collinear starts. The list's distances and energies, per Mn, are from rougher runs with fewer k-points, on the structure relaxed from parallel spins. With the two compared states relaxed and with the full k-points, this state lies 18.1 meV per Mn below parallel spins. The list leaves out further states, from +51 up."]}}